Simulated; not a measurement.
{"series": "Local modes of P_Si–H_i in orthorhombic Si₂N₂O, by charge", "what_changes": "the charge", "about": "These values are gathered from the members' own records, and the series may have further members that aren't given here. A pair of members is compared in the methods that have both. The methods disagree on it if two put it in opposite orders, each by more than any stated margin, and it's otherwise too close to tell if one is within that margin. Signs are counted likewise. A percentage is null where the mean size is within the margin. Agreement between methods doesn't show that they're right.", "quantities": [{"quantity": "the harmonic wavenumber of the highest local vibrational mode of the defect's light atoms and their neighbours, in cm⁻¹", "methods_and_checks": ["Plane-wave PAW DFT in VASP, by finite displacements, in cells of 64 to 224 sites. Each method relaxes the defect itself, on one fixed lattice. A mode counts as local only outside the host's phonon bands, so a defect with none may still vibrate faster than one whose mode lies in a gap between them. Another method's value is for the mode that is highest in r²SCAN, though it may not be that method's own highest. It's r²SCAN's value times their ratio, which may be from a smaller cell or fewer k-points. A small v is a vacancy. For modes of H, r²SCAN passed a check against 43 measured lines, mostly stretches, in Si, Ge, III–V and II–VI compounds and oxides. Taking the anharmonic fundamental where one is given, it was 3.3% off on average and 12% at worst, and its changes between defects in one host were 15% off, with the right sign in all 61 that were over 3%. Ten of those stretches have only a harmonic value, which was 5% too high on average. With the same anharmonic shifts, HSE06 was about 4% off (mostly too high), PBEsol 6% (mostly too low) and RPBE 3%."], "members": [{"member": "-2", "note": "In r²SCAN it lies 112% above the host's phonon bands. The light atom with the largest share is H (91%), which is nearest to N at 1.07 Å. It's sensitive to the cell's size.", "r²SCAN": 2557.0, "PBEsol": 1881.0, "RPBE": 2424.0}, {"member": "0", "note": "In r²SCAN it lies 93% above the host's phonon bands. The light atom with the largest share is H (97%), which is nearest to P at 1.42 Å.", "r²SCAN": 2335.0, "HSE06": 2358.0, "PBEsol": 2252.0, "RPBE": 2319.0}], "agreement": {"margin": 10.0, "all methods": {"on_each_member's_sign": {"agree": 2, "disagree": 0}, "on_each_pair's_order": {"agree": 0, "disagree": 1}}, "PBEsol against r²SCAN": {"on_each_member's_sign": {"agree": 2, "disagree": 0}, "on_each_pair's_order": {"agree": 0, "disagree": 1}, "mean_difference": -380.0, "mean_absolute_difference_as_percent_of_the_mean_size": 15.5, "mean_absolute_difference_in_changes_between_members_as_percent_of_their_mean_size": 267.1}, "RPBE against r²SCAN": {"on_each_member's_sign": {"agree": 2, "disagree": 0}, "on_each_pair's_order": {"agree": 1, "disagree": 0}, "mean_difference": -74.5, "mean_absolute_difference_as_percent_of_the_mean_size": 3.0, "mean_absolute_difference_in_changes_between_members_as_percent_of_their_mean_size": 52.7}}}]}